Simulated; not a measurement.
{"formula": "Hf7S12", "space_group": "P-1", "property": "orbital make-up of the electronic states", "method": {"name": "r²SCAN, with Löwdin's projections of the states", "program": "our DFT code", "known_error": "In our tests on 61 crystals, our DFT code and VASP agreed within 0.05 eV on a centre and 1 point on a share nine times in ten, but another choice of orbitals often changes a share by 10 to 60% of itself, and typically moves a centre by 0.1 eV, or by 0.3 for an early metal's d and 0.7 for a metal's p."}, "notes": ["Our DFT code projects the states on free atoms' orbitals, made orthogonal by Löwdin's method, and our own script averages over energy, so counts and shares are approximate.", "A shell's centre is the mean energy of the middle 80% of its filled states, over all its element's atoms, and its marks are the means around their 10% and 90% points. Its count includes its share of the bonds, so a formally empty shell has one too.", "Energies are from the Fermi level, and states are counted down to −17 eV. A shell may have gaps between its marks, so its centre is a mean and needn't be a level. Weight in a distant band can pull a mark far out, and the centre too.", "Densities of states are of both spins, and are converged to about 5%, except beside narrow peaks and in dips. Those at the Fermi level are averaged over about 0.1 eV, so beside a steep edge they take in its tail.", "The rest of the states lies in shells that aren't named, such as most elements' outer s, or in no orbital, as between the atoms. Most metals' empty p shells aren't projected on, so their neighbours' counts and shares take in part of that weight.", "These states are calculated without spin–orbit coupling, which would split Hf 5d."], "structure": {"cell": {"a": 7.218, "b": 9.519, "c": 12.178, "alpha": 80.44, "beta": 89.81, "gamma": 79.13}, "sites": [["Hf", "1a", 0, 0, 0], ["Hf", "1d", 0.5, 0, 0], ["Hf", "2i", 0.0792, 0.667, 0.497], ["Hf", "2i", 0.169, 0.3259, 0.9978], ["Hf", "2i", 0.2524, 1.0029, 0.501], ["Hf", "2i", 0.3188, 0.7248, 0.7347], ["Hf", "2i", 0.3345, 0.6671, 0.0104], ["Hf", "2i", 0.4189, 0.3393, 0.498], ["S", "2i", 0.0299, 0.8637, 0.6269], ["S", "2i", 0.0589, 0.7521, 0.1244], ["S", "2i", 0.11, 0.5839, 0.879], ["S", "2i", 0.1314, 0.4712, 0.3773], ["S", "2i", 0.2015, 0.1963, 0.6212], ["S", "2i", 0.229, 0.0831, 0.1213], ["S", "2i", 0.2726, 0.9127, 0.8751], ["S", "2i", 0.2994, 0.803, 0.3826], ["S", "2i", 0.3643, 0.5215, 0.6293], ["S", "2i", 0.4014, 0.4116, 0.1263], ["S", "2i", 0.4349, 0.2486, 0.8748], ["S", "2i", 0.4619, 0.1369, 0.3725]], "relaxed_in": "r²SCAN", "starting_structure": "a guess, made by putting other elements into another crystal's structure, and relaxing or resizing it with learned potentials"}, "values": {"filled_shells": {"Hf 5d": {"electrons_per_atom": 2.8, "centre_eV": null, "lower_mark_eV": null, "upper_mark_eV": -0.7}, "S 3p": {"electrons_per_atom": 4.6, "centre_eV": -4.34, "lower_mark_eV": -6.2, "upper_mark_eV": -2.7}}, "states_at_the_fermi_level_per_eV_per_atom": 0.3, "mean_states_per_eV_per_atom_in_ranges_from_the_fermi_level": {"−1.5 to 0 eV": 0.14, "−0.3 to 0 eV": 0.28, "0 to 0.3 eV": 0.31, "0 to 1.5 eV": 0.45}, "shares_at_the_fermi_level_percent": {"Hf 5d": 75, "S 3p": 19, "the rest": 7}, "states_at_the_fermi_level_per_eV_per_atom_of_its_element": {"Hf 5d": 0.6, "S 3p": 0.089}}, "ground_state": {"method": "r²SCAN", "program": "our DFT code", "energy_above_hull_meV_per_atom": 8, "magnetic_order": "none"}, "notes_on_the_results": {"notes": ["Part of Hf 5d lies far down, among the s bands, which pull its lower mark down to −12.3 eV, and can pull its centre too, which comes out at −4.86 eV, so neither is given as a value.", "Within 1.5 eV of the Fermi level the density of states, per eV and atom and averaged over about 0.1 eV, is highest (0.54) at +1.05 eV. Unaveraged, it is under 0.002, as in a gap or a very light band, from about −1.87 to −1.17 eV."]}, "run_times": {"this_property": ["Our DFT code, r²SCAN single point with density of states (38 atoms, 60 k-points, 420-point k-mesh for the density of states): 8.3 min on 16 vCPUs (AMD EPYC)."]}}